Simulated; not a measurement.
{"series": "Thermal ALD from Ni(CO)4 and Al(CH3)3", "what_changes": "the film or its face", "about": "These values are gathered from the members' own records, and the series may have further members that aren't given here. A pair of members is compared in the methods that have both. The methods disagree on it if two put it in opposite orders, each by more than any stated margin, and it's otherwise too close to tell if one is within that margin. Signs are counted likewise. A percentage is null where the mean size is within the margin. Agreement between methods doesn't show that they're right.", "quantities": [{"quantity": "the lowest temperature at which the precursor by itself goes on depositing its metal, or a carbide, nitride, oxide or phosphide of it, in K", "methods_and_checks": ["Our own mean-field simulations of thermal ALD on one face of the film, every 25 °C from 50 to 650 °C, with rate constants from plane-wave DFT: rev-vdW-DF2's structures and vibrations, and each functional's single points. Doses are 10 Pa of the precursor for 2 s and 100 Pa of each co-reactant for 10 s. optB88-vdW is close kin to rev-vdW-DF2, and RPBE has no dispersion, which can give a molecule a false barrier to landing. The model has only the film's own surface and buries free carbon only where a quantity says so, so it can miss the decomposition that ends a real window. It assumes that by-products never return, so that an uphill cycle can run, that a dose of Si or B limits itself, and that just one layer of a compound film can react in a cycle, and mixes freely. It also assumes that H and a co-reactant's own species don't crowd the precursor's, though in DFT's layers they do. Many windows rest on that, so a note gives rev-vdW-DF2's value with shared crowding where it differs. Each cycle has its own list of steps, whose choice can change a carbon-bearing precursor's growth hundreds of times, and decide whether there is any. A full layer can jam, since a step's products need their whole size in it, which can give a false lack of growth. Growth can be very sensitive to those sizes: making one residue 7% smaller cut one cycle's a hundredfold, and giving fragments that differ only in H their own sizes, in place of one, moved some onsets by over 200 K, in several functionals alike. Growth counts as the film's where it's near its composition, the precursor doesn't go on depositing with its residues, and no one foreign solid stays favoured, with over one atom a nm² of its foreign elements on the face, through all the doses (in unlimited growth, the precursor's) of the last cycle, or of most of the last ones where they swing. One usually is after some dose, so a real film may be impure. Growth doesn't count as self-limited where a longer dose of the precursor, or of a co-reactant with Al or Zn, was found to raise the deposit steeply, to several layers. All four functionals put every checked deposition from a halide, a carbonyl or RuO4 too far uphill, by about half of its enthalpy's mean size, so a lack of growth, or etching, may be false even where they agree. This model missed our pass mark against published processes (70% of each outcome right, and temperatures within 50 K, better than guessing their median and 75% in order). So did an earlier version, whose cases guided its changes. It ran at its own doses, on flat faces, and is fitted to no case, but wasn't built blind to any. Growth counted, self-limited or not, at any temperature that the paper tried, unless one foreign solid stayed favoured. The figures are rev-vdW-DF2's. Its new cases are too few for a pass. Of 6 processes that grew the metal, it grew it in 3, but all of those are just old cases with one more dose. In 6 that grew an oxide or a nitride, it grew no metal, but nothing else either. For 7 precursors, its temperatures of decomposition were a mean 219 K from the published ones (42% of the absolute temperature; +162 K with its sign), or 120 K (23%; +40 K) if their carbon can become graphite, against 85 K for guessing their median. Many of the published ones are only upper bounds, and one is disputed. On the old cases, which are no test of the changes, it grew the metal in 19 of the 24 that did (RPBE in 4, and rev-vdW-DF2 in 2 if every adsorbate crowds every other), and wrongly in 3 of the 11 that didn't. It was off by 78 K (16%; +58 K) in 18 lowest reported temperatures of growth, against 47 K for guessing, and by 267 K (50%; +255 K) in 8 of decomposition, or 126 K (24%; +37 K) with graphite, against 86 K. Temperatures outside 50 to 650 °C count as those ends, and without graphite 9 of the 15 precursors didn't decompose below 650 °C. Most of the processes that grew the metal burn the ligands of Ru, Rh or Ir, and none confirms the model's growth from a chloride, or of a silicide or an aluminide. The model also missed our pass mark on published processes for Co, Cu, Ni, Pt, W and four nitrides, with no silicide or aluminide among them. They were listed beforehand, but the model was then changed after runs on closely related cycles, and a few weren't calculated. In rev-vdW-DF2 it grew the metal in 13 of 15 that did (7 if every adsorbate crowds every other, and 4 in RPBE), though two of those were only a Cu precursor's own decomposition. The count stayed at 13 until more of nitrogen's steps were added, which made it 14, but that came after these results had been seen, so the gain is no test. It grew the metal in just 2 of 12 more that had been set aside as poorer tests. It grew a conducting nitride in 2 of 10 that did, and only from 450 °C. Of 28 that gave an oxide, another nitride or nothing, it wrongly grew the conductor in 11 (4 with that crowding), and nothing in 14. With O₂ or O₃ as the only co-reactant, all 12 processes of Co, Cu, Ni and W really gave oxides, but it gave the metal in 7. It was off by a mean 122 K (23% of the absolute temperature; +89 K with its sign) in 11 lowest reported temperatures of growth, most of all on the nitrides, against 79 K for guessing their median. In 11 temperatures of decomposition, many only bounds and none on Cu or Ni, it was off by 264 K (51%; +264 K), or 135 K (26%; +84 K) with graphite, against 66 K. Those figures count as 650 °C the 2 that didn't grow below that, and the 7 that didn't decompose (1 with graphite)."], "members": [{"member": "NiAl(100)", "note": "With shared crowding, 398 K. Any metal from the precursor by itself grows at this compound face's rates, though it would soon cover the face, so such growth may be false. The precursor's carbon has no sink in the model's main runs, so any that stays shuts the face, and limits the growth by assumption. A lack of deposition by the precursor alone, or a window's upper end, is therefore no sign that it's stable. In the other limit, if its carbon can also become graphite with no barrier, which may be too easy, the precursor alone first goes on depositing at 125 °C in rev-vdW-DF2. Only bare C atoms and chains become graphite, so any other fragments can jam the face, and delay that by over 100 K. In r²SCAN+rVV10 the equations couldn't be integrated at some temperatures up to 400 °C, which count as giving no growth. Near or below the simulated amounts of C* and O*, DFT's layers rebuild the face or react, so their saturation is unsure, and a real face may go on reacting.", "rev-vdW-DF2": 373.0, "r²SCAN+rVV10": 423.0, "optB88-vdW": 373.0, "RPBE": 523.0}, {"member": "NiAl(110)", "note": "Perhaps lower in rev-vdW-DF2, optB88-vdW and RPBE. With shared crowding, 348 K. Any metal from the precursor by itself grows at this compound face's rates, though it would soon cover the face, so such growth may be false. The precursor's carbon has no sink in the model's main runs, so any that stays shuts the face, and limits the growth by assumption. A lack of deposition by the precursor alone, or a window's upper end, is therefore no sign that it's stable. In the other limit, if its carbon can also become graphite with no barrier, which may be too easy, the precursor alone first goes on depositing at 50 °C in rev-vdW-DF2. Only bare C atoms and chains become graphite, so any other fragments can jam the face, and delay that by over 100 K.", "rev-vdW-DF2": 323.0, "r²SCAN+rVV10": 348.0, "optB88-vdW": 323.0, "RPBE": 323.0}, {"member": "Ni₂Al₃(10-11)", "note": "No temperature can be given in RPBE. Perhaps lower in optB88-vdW. With shared crowding, 373 K. Any metal from the precursor by itself grows at this compound face's rates, though it would soon cover the face, so such growth may be false. The precursor's carbon has no sink in the model's main runs, so any that stays shuts the face, and limits the growth by assumption. A lack of deposition by the precursor alone, or a window's upper end, is therefore no sign that it's stable. In the other limit, if its carbon can also become graphite with no barrier, which may be too easy, the precursor alone first goes on depositing at 75 °C in rev-vdW-DF2. Only bare C atoms and chains become graphite, so any other fragments can jam the face, and delay that by over 100 K. Near or below the simulated amounts of C*, DFT's layers rebuild the face or react, so their saturation is unsure, and a real face may go on reacting.", "rev-vdW-DF2": 348.0, "r²SCAN+rVV10": 398.0, "optB88-vdW": 323.0}], "agreement": {"margin": 25.0, "all methods but RPBE": {"on_each_member's_sign": {"agree": 3, "disagree": 0}, "on_each_pair's_order": {"agree": 1, "disagree": 0, "too_close_to_tell": 2}}, "all methods": {"on_each_member's_sign": {"agree": 3, "disagree": 0}, "on_each_pair's_order": {"agree": 1, "disagree": 0, "too_close_to_tell": 2}}, "r²SCAN+rVV10 against rev-vdW-DF2": {"on_each_member's_sign": {"agree": 3, "disagree": 0}, "on_each_pair's_order": {"agree": 1, "disagree": 0, "too_close_to_tell": 2}, "mean_difference": 41.7, "mean_absolute_difference_as_percent_of_the_mean_size": 12.0, "mean_absolute_difference_in_changes_between_members_as_percent_of_their_mean_size": 50.0}, "optB88-vdW against rev-vdW-DF2": {"on_each_member's_sign": {"agree": 3, "disagree": 0}, "on_each_pair's_order": {"agree": 1, "disagree": 0, "too_close_to_tell": 2}, "mean_difference": -8.33, "mean_absolute_difference_as_percent_of_the_mean_size": 2.4, "mean_absolute_difference_in_changes_between_members_as_percent_of_their_mean_size": 50.0}, "RPBE against rev-vdW-DF2": {"on_each_member's_sign": {"agree": 2, "disagree": 0}, "on_each_pair's_order": {"agree": 1, "disagree": 0}, "mean_difference": 75.0, "mean_absolute_difference_as_percent_of_the_mean_size": 21.6, "mean_absolute_difference_in_changes_between_members_as_percent_of_their_mean_size": 300.0}}}, {"quantity": "the lowest temperature at which one dose of the precursor by itself leaves a C atom a nm² in broken ligands, in K", "methods_and_checks": ["Our own mean-field simulations of thermal ALD on one face of the film, every 25 °C from 50 to 650 °C, with rate constants from plane-wave DFT: rev-vdW-DF2's structures and vibrations, and each functional's single points. Doses are 10 Pa of the precursor for 2 s and 100 Pa of each co-reactant for 10 s. optB88-vdW is close kin to rev-vdW-DF2, and RPBE has no dispersion, which can give a molecule a false barrier to landing. The model has only the film's own surface and buries free carbon only where a quantity says so, so it can miss the decomposition that ends a real window. It assumes that by-products never return, so that an uphill cycle can run, that a dose of Si or B limits itself, and that just one layer of a compound film can react in a cycle, and mixes freely. It also assumes that H and a co-reactant's own species don't crowd the precursor's, though in DFT's layers they do. Many windows rest on that, so a note gives rev-vdW-DF2's value with shared crowding where it differs. Each cycle has its own list of steps, whose choice can change a carbon-bearing precursor's growth hundreds of times, and decide whether there is any. A full layer can jam, since a step's products need their whole size in it, which can give a false lack of growth. Growth can be very sensitive to those sizes: making one residue 7% smaller cut one cycle's a hundredfold, and giving fragments that differ only in H their own sizes, in place of one, moved some onsets by over 200 K, in several functionals alike. Growth counts as the film's where it's near its composition, the precursor doesn't go on depositing with its residues, and no one foreign solid stays favoured, with over one atom a nm² of its foreign elements on the face, through all the doses (in unlimited growth, the precursor's) of the last cycle, or of most of the last ones where they swing. One usually is after some dose, so a real film may be impure. Growth doesn't count as self-limited where a longer dose of the precursor, or of a co-reactant with Al or Zn, was found to raise the deposit steeply, to several layers. All four functionals put every checked deposition from a halide, a carbonyl or RuO4 too far uphill, by about half of its enthalpy's mean size, so a lack of growth, or etching, may be false even where they agree. This model missed our pass mark against published processes (70% of each outcome right, and temperatures within 50 K, better than guessing their median and 75% in order). So did an earlier version, whose cases guided its changes. It ran at its own doses, on flat faces, and is fitted to no case, but wasn't built blind to any. Growth counted, self-limited or not, at any temperature that the paper tried, unless one foreign solid stayed favoured. The figures are rev-vdW-DF2's. Its new cases are too few for a pass. Of 6 processes that grew the metal, it grew it in 3, but all of those are just old cases with one more dose. In 6 that grew an oxide or a nitride, it grew no metal, but nothing else either. For 7 precursors, its temperatures of decomposition were a mean 219 K from the published ones (42% of the absolute temperature; +162 K with its sign), or 120 K (23%; +40 K) if their carbon can become graphite, against 85 K for guessing their median. Many of the published ones are only upper bounds, and one is disputed. On the old cases, which are no test of the changes, it grew the metal in 19 of the 24 that did (RPBE in 4, and rev-vdW-DF2 in 2 if every adsorbate crowds every other), and wrongly in 3 of the 11 that didn't. It was off by 78 K (16%; +58 K) in 18 lowest reported temperatures of growth, against 47 K for guessing, and by 267 K (50%; +255 K) in 8 of decomposition, or 126 K (24%; +37 K) with graphite, against 86 K. Temperatures outside 50 to 650 °C count as those ends, and without graphite 9 of the 15 precursors didn't decompose below 650 °C. Most of the processes that grew the metal burn the ligands of Ru, Rh or Ir, and none confirms the model's growth from a chloride, or of a silicide or an aluminide. The model also missed our pass mark on published processes for Co, Cu, Ni, Pt, W and four nitrides, with no silicide or aluminide among them. They were listed beforehand, but the model was then changed after runs on closely related cycles, and a few weren't calculated. In rev-vdW-DF2 it grew the metal in 13 of 15 that did (7 if every adsorbate crowds every other, and 4 in RPBE), though two of those were only a Cu precursor's own decomposition. The count stayed at 13 until more of nitrogen's steps were added, which made it 14, but that came after these results had been seen, so the gain is no test. It grew the metal in just 2 of 12 more that had been set aside as poorer tests. It grew a conducting nitride in 2 of 10 that did, and only from 450 °C. Of 28 that gave an oxide, another nitride or nothing, it wrongly grew the conductor in 11 (4 with that crowding), and nothing in 14. With O₂ or O₃ as the only co-reactant, all 12 processes of Co, Cu, Ni and W really gave oxides, but it gave the metal in 7. It was off by a mean 122 K (23% of the absolute temperature; +89 K with its sign) in 11 lowest reported temperatures of growth, most of all on the nitrides, against 79 K for guessing their median. In 11 temperatures of decomposition, many only bounds and none on Cu or Ni, it was off by 264 K (51%; +264 K), or 135 K (26%; +84 K) with graphite, against 66 K. Those figures count as 650 °C the 2 that didn't grow below that, and the 7 that didn't decompose (1 with graphite)."], "members": [{"member": "NiAl(100)", "note": "Perhaps lower in rev-vdW-DF2, optB88-vdW and RPBE. Any metal from the precursor by itself grows at this compound face's rates, though it would soon cover the face, so such growth may be false. The precursor's carbon has no sink in the model's main runs, so any that stays shuts the face, and limits the growth by assumption. A lack of deposition by the precursor alone, or a window's upper end, is therefore no sign that it's stable. In the other limit, if its carbon can also become graphite with no barrier, which may be too easy, the precursor alone first goes on depositing at 125 °C in rev-vdW-DF2. Only bare C atoms and chains become graphite, so any other fragments can jam the face, and delay that by over 100 K. In r²SCAN+rVV10 the equations couldn't be integrated at some temperatures up to 400 °C, which count as giving no growth. Near or below the simulated amounts of C* and O*, DFT's layers rebuild the face or react, so their saturation is unsure, and a real face may go on reacting.", "rev-vdW-DF2": 323.0, "r²SCAN+rVV10": 373.0, "optB88-vdW": 323.0, "RPBE": 323.0}, {"member": "NiAl(110)", "note": "None up to 923 K in RPBE. With shared crowding, none. Any metal from the precursor by itself grows at this compound face's rates, though it would soon cover the face, so such growth may be false. The precursor's carbon has no sink in the model's main runs, so any that stays shuts the face, and limits the growth by assumption. A lack of deposition by the precursor alone, or a window's upper end, is therefore no sign that it's stable. In the other limit, if its carbon can also become graphite with no barrier, which may be too easy, the precursor alone first goes on depositing at 50 °C in rev-vdW-DF2. Only bare C atoms and chains become graphite, so any other fragments can jam the face, and delay that by over 100 K.", "rev-vdW-DF2": 748.0, "r²SCAN+rVV10": 673.0, "optB88-vdW": 823.0}, {"member": "Ni₂Al₃(10-11)", "note": "None up to 923 K in RPBE. Any metal from the precursor by itself grows at this compound face's rates, though it would soon cover the face, so such growth may be false. The precursor's carbon has no sink in the model's main runs, so any that stays shuts the face, and limits the growth by assumption. A lack of deposition by the precursor alone, or a window's upper end, is therefore no sign that it's stable. In the other limit, if its carbon can also become graphite with no barrier, which may be too easy, the precursor alone first goes on depositing at 75 °C in rev-vdW-DF2. Only bare C atoms and chains become graphite, so any other fragments can jam the face, and delay that by over 100 K. Near or below the simulated amounts of C*, DFT's layers rebuild the face or react, so their saturation is unsure, and a real face may go on reacting.", "rev-vdW-DF2": 398.0, "r²SCAN+rVV10": 473.0, "optB88-vdW": 348.0}], "agreement": {"margin": 25.0, "all methods but RPBE": {"on_each_member's_sign": {"agree": 3, "disagree": 0}, "on_each_pair's_order": {"agree": 2, "disagree": 0, "too_close_to_tell": 1}}, "all methods": {"on_each_member's_sign": {"agree": 3, "disagree": 0}, "on_each_pair's_order": {"agree": 2, "disagree": 0, "too_close_to_tell": 1}}, "r²SCAN+rVV10 against rev-vdW-DF2": {"on_each_member's_sign": {"agree": 3, "disagree": 0}, "on_each_pair's_order": {"agree": 3, "disagree": 0}, "mean_difference": 16.7, "mean_absolute_difference_as_percent_of_the_mean_size": 13.6, "mean_absolute_difference_in_changes_between_members_as_percent_of_their_mean_size": 35.3}, "optB88-vdW against rev-vdW-DF2": {"on_each_member's_sign": {"agree": 3, "disagree": 0}, "on_each_pair's_order": {"agree": 2, "disagree": 0, "too_close_to_tell": 1}, "mean_difference": 8.33, "mean_absolute_difference_as_percent_of_the_mean_size": 8.5, "mean_absolute_difference_in_changes_between_members_as_percent_of_their_mean_size": 29.4}}}, {"quantity": "the lowest temperature at which the precursor by itself goes on depositing if its carbon can also become graphite with no barrier, in K", "methods_and_checks": ["Our own mean-field simulations of thermal ALD on one face of the film, every 25 °C from 50 to 650 °C, with rate constants from plane-wave DFT: rev-vdW-DF2's structures and vibrations, and each functional's single points. Doses are 10 Pa of the precursor for 2 s and 100 Pa of each co-reactant for 10 s. optB88-vdW is close kin to rev-vdW-DF2, and RPBE has no dispersion, which can give a molecule a false barrier to landing. The model has only the film's own surface and buries free carbon only where a quantity says so, so it can miss the decomposition that ends a real window. It assumes that by-products never return, so that an uphill cycle can run, that a dose of Si or B limits itself, and that just one layer of a compound film can react in a cycle, and mixes freely. It also assumes that H and a co-reactant's own species don't crowd the precursor's, though in DFT's layers they do. Many windows rest on that, so a note gives rev-vdW-DF2's value with shared crowding where it differs. Each cycle has its own list of steps, whose choice can change a carbon-bearing precursor's growth hundreds of times, and decide whether there is any. A full layer can jam, since a step's products need their whole size in it, which can give a false lack of growth. Growth can be very sensitive to those sizes: making one residue 7% smaller cut one cycle's a hundredfold, and giving fragments that differ only in H their own sizes, in place of one, moved some onsets by over 200 K, in several functionals alike. Growth counts as the film's where it's near its composition, the precursor doesn't go on depositing with its residues, and no one foreign solid stays favoured, with over one atom a nm² of its foreign elements on the face, through all the doses (in unlimited growth, the precursor's) of the last cycle, or of most of the last ones where they swing. One usually is after some dose, so a real film may be impure. Growth doesn't count as self-limited where a longer dose of the precursor, or of a co-reactant with Al or Zn, was found to raise the deposit steeply, to several layers. All four functionals put every checked deposition from a halide, a carbonyl or RuO4 too far uphill, by about half of its enthalpy's mean size, so a lack of growth, or etching, may be false even where they agree. This model missed our pass mark against published processes (70% of each outcome right, and temperatures within 50 K, better than guessing their median and 75% in order). So did an earlier version, whose cases guided its changes. It ran at its own doses, on flat faces, and is fitted to no case, but wasn't built blind to any. Growth counted, self-limited or not, at any temperature that the paper tried, unless one foreign solid stayed favoured. The figures are rev-vdW-DF2's. Its new cases are too few for a pass. Of 6 processes that grew the metal, it grew it in 3, but all of those are just old cases with one more dose. In 6 that grew an oxide or a nitride, it grew no metal, but nothing else either. For 7 precursors, its temperatures of decomposition were a mean 219 K from the published ones (42% of the absolute temperature; +162 K with its sign), or 120 K (23%; +40 K) if their carbon can become graphite, against 85 K for guessing their median. Many of the published ones are only upper bounds, and one is disputed. On the old cases, which are no test of the changes, it grew the metal in 19 of the 24 that did (RPBE in 4, and rev-vdW-DF2 in 2 if every adsorbate crowds every other), and wrongly in 3 of the 11 that didn't. It was off by 78 K (16%; +58 K) in 18 lowest reported temperatures of growth, against 47 K for guessing, and by 267 K (50%; +255 K) in 8 of decomposition, or 126 K (24%; +37 K) with graphite, against 86 K. Temperatures outside 50 to 650 °C count as those ends, and without graphite 9 of the 15 precursors didn't decompose below 650 °C. Most of the processes that grew the metal burn the ligands of Ru, Rh or Ir, and none confirms the model's growth from a chloride, or of a silicide or an aluminide. The model also missed our pass mark on published processes for Co, Cu, Ni, Pt, W and four nitrides, with no silicide or aluminide among them. They were listed beforehand, but the model was then changed after runs on closely related cycles, and a few weren't calculated. In rev-vdW-DF2 it grew the metal in 13 of 15 that did (7 if every adsorbate crowds every other, and 4 in RPBE), though two of those were only a Cu precursor's own decomposition. The count stayed at 13 until more of nitrogen's steps were added, which made it 14, but that came after these results had been seen, so the gain is no test. It grew the metal in just 2 of 12 more that had been set aside as poorer tests. It grew a conducting nitride in 2 of 10 that did, and only from 450 °C. Of 28 that gave an oxide, another nitride or nothing, it wrongly grew the conductor in 11 (4 with that crowding), and nothing in 14. With O₂ or O₃ as the only co-reactant, all 12 processes of Co, Cu, Ni and W really gave oxides, but it gave the metal in 7. It was off by a mean 122 K (23% of the absolute temperature; +89 K with its sign) in 11 lowest reported temperatures of growth, most of all on the nitrides, against 79 K for guessing their median. In 11 temperatures of decomposition, many only bounds and none on Cu or Ni, it was off by 264 K (51%; +264 K), or 135 K (26%; +84 K) with graphite, against 66 K. Those figures count as 650 °C the 2 that didn't grow below that, and the 7 that didn't decompose (1 with graphite)."], "members": [{"member": "NiAl(100)", "note": "Any metal from the precursor by itself grows at this compound face's rates, though it would soon cover the face, so such growth may be false. The precursor's carbon has no sink in the model's main runs, so any that stays shuts the face, and limits the growth by assumption. A lack of deposition by the precursor alone, or a window's upper end, is therefore no sign that it's stable. In the other limit, if its carbon can also become graphite with no barrier, which may be too easy, the precursor alone first goes on depositing at 125 °C in rev-vdW-DF2. Only bare C atoms and chains become graphite, so any other fragments can jam the face, and delay that by over 100 K. In r²SCAN+rVV10 the equations couldn't be integrated at some temperatures up to 400 °C, which count as giving no growth. Near or below the simulated amounts of C* and O*, DFT's layers rebuild the face or react, so their saturation is unsure, and a real face may go on reacting.", "rev-vdW-DF2": 398.0, "r²SCAN+rVV10": 448.0, "optB88-vdW": 373.0, "RPBE": 598.0}, {"member": "NiAl(110)", "note": "Perhaps lower in rev-vdW-DF2, optB88-vdW and RPBE. With shared crowding, 348 K. Any metal from the precursor by itself grows at this compound face's rates, though it would soon cover the face, so such growth may be false. The precursor's carbon has no sink in the model's main runs, so any that stays shuts the face, and limits the growth by assumption. A lack of deposition by the precursor alone, or a window's upper end, is therefore no sign that it's stable. In the other limit, if its carbon can also become graphite with no barrier, which may be too easy, the precursor alone first goes on depositing at 50 °C in rev-vdW-DF2. Only bare C atoms and chains become graphite, so any other fragments can jam the face, and delay that by over 100 K.", "rev-vdW-DF2": 323.0, "r²SCAN+rVV10": 348.0, "optB88-vdW": 323.0, "RPBE": 323.0}, {"member": "Ni₂Al₃(10-11)", "note": "No temperature can be given in RPBE. Perhaps lower in optB88-vdW. With shared crowding, 373 K. Any metal from the precursor by itself grows at this compound face's rates, though it would soon cover the face, so such growth may be false. The precursor's carbon has no sink in the model's main runs, so any that stays shuts the face, and limits the growth by assumption. A lack of deposition by the precursor alone, or a window's upper end, is therefore no sign that it's stable. In the other limit, if its carbon can also become graphite with no barrier, which may be too easy, the precursor alone first goes on depositing at 75 °C in rev-vdW-DF2. Only bare C atoms and chains become graphite, so any other fragments can jam the face, and delay that by over 100 K. Near or below the simulated amounts of C*, DFT's layers rebuild the face or react, so their saturation is unsure, and a real face may go on reacting.", "rev-vdW-DF2": 348.0, "r²SCAN+rVV10": 423.0, "optB88-vdW": 323.0}], "agreement": {"margin": 25.0, "all methods but RPBE": {"on_each_member's_sign": {"agree": 3, "disagree": 0}, "on_each_pair's_order": {"agree": 1, "disagree": 0, "too_close_to_tell": 2}}, "all methods": {"on_each_member's_sign": {"agree": 3, "disagree": 0}, "on_each_pair's_order": {"agree": 1, "disagree": 0, "too_close_to_tell": 2}}, "r²SCAN+rVV10 against rev-vdW-DF2": {"on_each_member's_sign": {"agree": 3, "disagree": 0}, "on_each_pair's_order": {"agree": 1, "disagree": 0, "too_close_to_tell": 2}, "mean_difference": 50.0, "mean_absolute_difference_as_percent_of_the_mean_size": 14.0, "mean_absolute_difference_in_changes_between_members_as_percent_of_their_mean_size": 66.7}, "optB88-vdW against rev-vdW-DF2": {"on_each_member's_sign": {"agree": 3, "disagree": 0}, "on_each_pair's_order": {"agree": 2, "disagree": 0, "too_close_to_tell": 1}, "mean_difference": -16.7, "mean_absolute_difference_as_percent_of_the_mean_size": 4.7, "mean_absolute_difference_in_changes_between_members_as_percent_of_their_mean_size": 33.3}, "RPBE against rev-vdW-DF2": {"on_each_member's_sign": {"agree": 2, "disagree": 0}, "on_each_pair's_order": {"agree": 1, "disagree": 0}, "mean_difference": 100.0, "mean_absolute_difference_as_percent_of_the_mean_size": 27.7, "mean_absolute_difference_in_changes_between_members_as_percent_of_their_mean_size": 266.7}}}, {"quantity": "the width of the film's window of self-limited growth up to 400 °C, in K (25 for each temperature in it)", "methods_and_checks": ["Our own mean-field simulations of thermal ALD on one face of the film, every 25 °C from 50 to 650 °C, with rate constants from plane-wave DFT: rev-vdW-DF2's structures and vibrations, and each functional's single points. Doses are 10 Pa of the precursor for 2 s and 100 Pa of each co-reactant for 10 s. optB88-vdW is close kin to rev-vdW-DF2, and RPBE has no dispersion, which can give a molecule a false barrier to landing. The model has only the film's own surface and buries free carbon only where a quantity says so, so it can miss the decomposition that ends a real window. It assumes that by-products never return, so that an uphill cycle can run, that a dose of Si or B limits itself, and that just one layer of a compound film can react in a cycle, and mixes freely. It also assumes that H and a co-reactant's own species don't crowd the precursor's, though in DFT's layers they do. Many windows rest on that, so a note gives rev-vdW-DF2's value with shared crowding where it differs. Each cycle has its own list of steps, whose choice can change a carbon-bearing precursor's growth hundreds of times, and decide whether there is any. A full layer can jam, since a step's products need their whole size in it, which can give a false lack of growth. Growth can be very sensitive to those sizes: making one residue 7% smaller cut one cycle's a hundredfold, and giving fragments that differ only in H their own sizes, in place of one, moved some onsets by over 200 K, in several functionals alike. Growth counts as the film's where it's near its composition, the precursor doesn't go on depositing with its residues, and no one foreign solid stays favoured, with over one atom a nm² of its foreign elements on the face, through all the doses (in unlimited growth, the precursor's) of the last cycle, or of most of the last ones where they swing. One usually is after some dose, so a real film may be impure. Growth doesn't count as self-limited where a longer dose of the precursor, or of a co-reactant with Al or Zn, was found to raise the deposit steeply, to several layers. All four functionals put every checked deposition from a halide, a carbonyl or RuO4 too far uphill, by about half of its enthalpy's mean size, so a lack of growth, or etching, may be false even where they agree. This model missed our pass mark against published processes (70% of each outcome right, and temperatures within 50 K, better than guessing their median and 75% in order). So did an earlier version, whose cases guided its changes. It ran at its own doses, on flat faces, and is fitted to no case, but wasn't built blind to any. Growth counted, self-limited or not, at any temperature that the paper tried, unless one foreign solid stayed favoured. The figures are rev-vdW-DF2's. Its new cases are too few for a pass. Of 6 processes that grew the metal, it grew it in 3, but all of those are just old cases with one more dose. In 6 that grew an oxide or a nitride, it grew no metal, but nothing else either. For 7 precursors, its temperatures of decomposition were a mean 219 K from the published ones (42% of the absolute temperature; +162 K with its sign), or 120 K (23%; +40 K) if their carbon can become graphite, against 85 K for guessing their median. Many of the published ones are only upper bounds, and one is disputed. On the old cases, which are no test of the changes, it grew the metal in 19 of the 24 that did (RPBE in 4, and rev-vdW-DF2 in 2 if every adsorbate crowds every other), and wrongly in 3 of the 11 that didn't. It was off by 78 K (16%; +58 K) in 18 lowest reported temperatures of growth, against 47 K for guessing, and by 267 K (50%; +255 K) in 8 of decomposition, or 126 K (24%; +37 K) with graphite, against 86 K. Temperatures outside 50 to 650 °C count as those ends, and without graphite 9 of the 15 precursors didn't decompose below 650 °C. Most of the processes that grew the metal burn the ligands of Ru, Rh or Ir, and none confirms the model's growth from a chloride, or of a silicide or an aluminide. The model also missed our pass mark on published processes for Co, Cu, Ni, Pt, W and four nitrides, with no silicide or aluminide among them. They were listed beforehand, but the model was then changed after runs on closely related cycles, and a few weren't calculated. In rev-vdW-DF2 it grew the metal in 13 of 15 that did (7 if every adsorbate crowds every other, and 4 in RPBE), though two of those were only a Cu precursor's own decomposition. The count stayed at 13 until more of nitrogen's steps were added, which made it 14, but that came after these results had been seen, so the gain is no test. It grew the metal in just 2 of 12 more that had been set aside as poorer tests. It grew a conducting nitride in 2 of 10 that did, and only from 450 °C. Of 28 that gave an oxide, another nitride or nothing, it wrongly grew the conductor in 11 (4 with that crowding), and nothing in 14. With O₂ or O₃ as the only co-reactant, all 12 processes of Co, Cu, Ni and W really gave oxides, but it gave the metal in 7. It was off by a mean 122 K (23% of the absolute temperature; +89 K with its sign) in 11 lowest reported temperatures of growth, most of all on the nitrides, against 79 K for guessing their median. In 11 temperatures of decomposition, many only bounds and none on Cu or Ni, it was off by 264 K (51%; +264 K), or 135 K (26%; +84 K) with graphite, against 66 K. Those figures count as 650 °C the 2 that didn't grow below that, and the 7 that didn't decompose (1 with graphite)."], "members": [{"member": "NiAl(100)", "note": "Any metal from the precursor by itself grows at this compound face's rates, though it would soon cover the face, so such growth may be false. The precursor's carbon has no sink in the model's main runs, so any that stays shuts the face, and limits the growth by assumption. A lack of deposition by the precursor alone, or a window's upper end, is therefore no sign that it's stable. In the other limit, if its carbon can also become graphite with no barrier, which may be too easy, the precursor alone first goes on depositing at 125 °C in rev-vdW-DF2. Only bare C atoms and chains become graphite, so any other fragments can jam the face, and delay that by over 100 K. In r²SCAN+rVV10 the equations couldn't be integrated at some temperatures up to 400 °C, which count as giving no growth. Near or below the simulated amounts of C* and O*, DFT's layers rebuild the face or react, so their saturation is unsure, and a real face may go on reacting.", "rev-vdW-DF2": 0.0, "r²SCAN+rVV10": 0.0, "optB88-vdW": 0.0, "RPBE": 0.0}, {"member": "NiAl(110)", "note": "Any metal from the precursor by itself grows at this compound face's rates, though it would soon cover the face, so such growth may be false. The precursor's carbon has no sink in the model's main runs, so any that stays shuts the face, and limits the growth by assumption. A lack of deposition by the precursor alone, or a window's upper end, is therefore no sign that it's stable. In the other limit, if its carbon can also become graphite with no barrier, which may be too easy, the precursor alone first goes on depositing at 50 °C in rev-vdW-DF2. Only bare C atoms and chains become graphite, so any other fragments can jam the face, and delay that by over 100 K. Near or below the simulated amounts of Al(CH3)*, DFT's layers rebuild the face or react, so their saturation is unsure, and a real face may go on reacting.", "rev-vdW-DF2": 0.0, "r²SCAN+rVV10": 0.0, "optB88-vdW": 0.0, "RPBE": 0.0}, {"member": "Ni₂Al₃(10-11)", "note": "Any metal from the precursor by itself grows at this compound face's rates, though it would soon cover the face, so such growth may be false. The precursor's carbon has no sink in the model's main runs, so any that stays shuts the face, and limits the growth by assumption. A lack of deposition by the precursor alone, or a window's upper end, is therefore no sign that it's stable. In the other limit, if its carbon can also become graphite with no barrier, which may be too easy, the precursor alone first goes on depositing at 75 °C in rev-vdW-DF2. Only bare C atoms and chains become graphite, so any other fragments can jam the face, and delay that by over 100 K. Near or below the simulated amounts of C*, DFT's layers rebuild the face or react, so their saturation is unsure, and a real face may go on reacting.", "rev-vdW-DF2": 0.0, "r²SCAN+rVV10": 0.0, "optB88-vdW": 0.0, "RPBE": 0.0}], "agreement": {"margin": 25.0, "all methods but RPBE": {"on_each_member's_sign": {"agree": 0, "disagree": 0, "too_close_to_tell": 3}, "on_each_pair's_order": {"agree": 0, "disagree": 0, "too_close_to_tell": 3}}, "all methods": {"on_each_member's_sign": {"agree": 0, "disagree": 0, "too_close_to_tell": 3}, "on_each_pair's_order": {"agree": 0, "disagree": 0, "too_close_to_tell": 3}}, "r²SCAN+rVV10 against rev-vdW-DF2": {"on_each_member's_sign": {"agree": 0, "disagree": 0, "too_close_to_tell": 3}, "on_each_pair's_order": {"agree": 0, "disagree": 0, "too_close_to_tell": 3}, "mean_difference": 0.0, "mean_absolute_difference_as_percent_of_the_mean_size": null, "mean_absolute_difference_in_changes_between_members_as_percent_of_their_mean_size": null}, "optB88-vdW against rev-vdW-DF2": {"on_each_member's_sign": {"agree": 0, "disagree": 0, "too_close_to_tell": 3}, "on_each_pair's_order": {"agree": 0, "disagree": 0, "too_close_to_tell": 3}, "mean_difference": 0.0, "mean_absolute_difference_as_percent_of_the_mean_size": null, "mean_absolute_difference_in_changes_between_members_as_percent_of_their_mean_size": null}, "RPBE against rev-vdW-DF2": {"on_each_member's_sign": {"agree": 0, "disagree": 0, "too_close_to_tell": 3}, "on_each_pair's_order": {"agree": 0, "disagree": 0, "too_close_to_tell": 3}, "mean_difference": 0.0, "mean_absolute_difference_as_percent_of_the_mean_size": null, "mean_absolute_difference_in_changes_between_members_as_percent_of_their_mean_size": null}}}]}